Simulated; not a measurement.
{"material": "Pnma Ca₂Ge(001) on I4/mmm Ba₂HfS₄(001)", "family": "junctions of semiconductors and insulators", "design": {"substrate": "Ba2HfS4", "film": "Ca2Ge", "fit": 1}, "method": "One abrupt interface between two stoichiometric slabs in vacuum, at 0 K, with the film strained to the substrate. Indices are on the axes of each space group's standard setting. Each crystal was relaxed beforehand in r²SCAN+rVV10 in VASP. The learned potential PET-MAD ranked its faces and endings, and with D3 chose the arrangement, and but for magnetic metals and some other magnets set the film's thinning and inner displacements and each slab's far face, which DFT holds as they are. r²SCAN+rVV10 in our DFT code (PAW, 480 eV, dipole correction) relaxed up to 6 Å on each side of the interface, and the same atoms of each slab alone, for up to three pairs of endings. The values are those of the pair with the highest work of separation less the cost of its two cuts, which is the potential's less what the bare slabs gain in DFT. Band edges are those of the unstrained bulk crystals in HSE06, plus any spin–orbit shift from r²SCAN in VASP, lined up by the atoms' potentials in each slab's middle, and followed to the interface along any field there.", "check_against_measurements": {"summary": "The valence offsets were compared with published measurements on 103 pairs, whatever face was measured, and the conduction offsets on 40, many of them derived from measured gaps. They were 0.91 and 0.93 eV off (root mean square). Half of the valence offsets were within 0.38 eV, but 19 missed by over 1 eV, and the worst by 3.9 eV. Sorted afterwards, those with a face that is said to be made neutral by a partly filled plane, or with a warning of a field, did no better than predicting no change, and those with a gap of over 6 eV were about 1.2 eV off. The work and the dipole are unchecked. About a fifth of the library was added after this comparison: most of its magnets, ordered alloys and semimetals, every crystal of over 24 atoms, and those with Pr, Nd or a noble gas.", "properties": {"valence offset": {"bar": "missed, with a mean error in a change of 0.92 eV, against a bar of 0.35 and 1.76 for predicting no change", "least_change_taken_as_resolved": "0.95 eV"}, "conduction offset": {"bar": "missed, with a mean error in a change of 0.70 eV, against a bar of 0.35 and 1.42 for predicting no change", "least_change_taken_as_resolved": "0.95 eV"}}}, "known_limit": "Our DFT code often warns that a k-mesh, which is shifted off Γ, lacks the crystal's symmetry. For 107 bulk crystals with that warning, the HSE06 gaps were within 0.1 eV of VASP's. Its effect on the slabs is untested.", "warnings": ["Nothing tests how far the two crystals would react in time, or whether this interface could be grown. Other faces, endings or oxygen contents can give very different values."], "caution": "Some of these results are doubtful; see the notes after them.", "substrate": {"formula": "Ba2HfS4", "space_group": "I4/mmm", "lattice_lengths_A": [4.922, 4.922, 15.737], "face": "(001)", "cells_in_the_ending": 1, "outer_planes_before_relaxing": "S, Ba at 0.3 Å, HfS₂ at 2.6 Å", "on_the_relaxed_bare_face": "each element's outermost atom lies at a depth of 0.0 Å for S, 0.4 Å for Ba and 2.5 Å for Hf", "hse06_gap_eV": 1.62, "r2scan_rvv10_gap_without_spin_orbit_coupling_eV": 1.15, "spin_orbit_coupling_included": true, "bare_ionisation_energy_eV": 4.9, "bare_electron_affinity_eV": 3.28}, "film": {"formula": "Ca2Ge", "space_group": "Pnma", "lattice_lengths_A": [7.615, 4.823, 8.999], "face": "(001)", "cells_in_the_ending": 1, "outer_planes_before_relaxing": "Ca, CaGe at 0.8 Å, CaGe at 2.4 Å", "on_the_relaxed_bare_face": "each element's outermost atom lies at a depth of 0.0 Å for Ca and 0.7 Å for Ge", "note": "The lattice lengths are the unstrained crystal's, and the bare levels the strained film's.", "hse06_gap_eV": 0.69, "r2scan_rvv10_gap_without_spin_orbit_coupling_eV": 0.56, "spin_orbit_coupling_included": true, "bare_ionisation_energy_eV": 2.71, "bare_electron_affinity_eV": 2.01}, "fit": "2 cells of Ca₂Ge(001) on 3 of Ba₂HfS₄(001), with [010] along [010], in 72.7 Å² and 123 atoms; the film is strained by +2.1% and −3.0% in the plane and +0.2% along its normal", "values": {"valence_offset_eV": 2.27, "conduction_offset_eV": 1.34, "work_of_separation_J_per_m2": 0.76, "shortest_distance_across_A": 2.73, "interface_dipole_eV": 0.07, "alignment": "a broken gap (type III), with the lower conduction edge in Ba₂HfS₄ and the higher valence edge in Ca₂Ge"}, "standard_errors": {"valence_offset_eV": 0.2, "conduction_offset_eV": 0.2, "interface_dipole_eV": 0.2}, "definitions": {"valence_offset_eV": "The film's valence edge less the substrate's.", "conduction_offset_eV": "The film's conduction edge less the substrate's.", "work_of_separation_J_per_m2": "The energy to part the interface into two relaxed slabs, with the film still strained.", "shortest_distance_across_A": "The shortest distance between an atom of the substrate and one of the film.", "interface_dipole_eV": "How far joining raises the film's levels against the substrate's, from where a common vacuum level puts them.", "standard_errors": "Rough allowances for tied endings, a field in a slab, charge in r²SCAN's bands or a semimetal's gap on the k-mesh. They aren't statistical, and leave out the method's own error."}, "search": ["the learned potential PET-MAD, with D3's dispersion, relaxed 32 placings, and has a work of separation of 0.89 J/m² for this one", "Ba₂HfS₄ ends, before relaxing and in one cell of its face, in S, Ba at 0.3 Å, HfS₂ at 2.6 Å", "Ca₂Ge ends, before relaxing and in one cell of its face, in Ca, CaGe at 0.8 Å, CaGe at 2.4 Å"], "other_endings": [], "bonding": "shortest distance across 2.73 Å (Ca–S, the film's atom first); contacts within 1.17 times their covalent radii and 0.7 Å of both atoms' shortest: Ca–S 6.9 per nm² at 2.73–3.12 Å, Ge–Ba 1.4 per nm² at 3.46 Å, Ca–Ba 1.4 per nm² at 3.95 Å", "structure": {"cell_A": [[4.922, 0.0, 0.0], [0.0, 14.766, 0.0], [0.0, 0.0, 57.6]], "symbols": "S Ba Hf S S Ba S S Ba Hf S S Ba S S Ba Hf S S Ba S S Ba Hf S S Ba S S Ba Hf S S Ba S S Ba Hf S S Ba S S Ba Hf S S Ba S S Ba Hf S S Ba S S Ba Hf S S Ba S Ca Ge Ca Ca Ge Ca Ca Ge Ca Ca Ge Ca Ca Ge Ca Ca Ge Ca Ca Ge Ca Ca Ge Ca Ca Ge Ca Ca Ge Ca Ca Ge Ca Ca Ge Ca Ca Ge Ca Ca Ge Ca Ca Ge Ca Ca Ge Ca Ca Ge Ca Ca Ge Ca Ca Ge Ca Ca Ge Ca", "substrate_atoms": 63, "positions_from_the_learned_potential_A": [[4.92, 4.92, 6.59], [2.46, 2.46, 7.01], [0.0, 4.92, 9.11], [2.46, 4.92, 9.15], [0.0, 2.46, 9.15], [2.46, 2.46, 11.38], [4.92, 4.92, 11.7], [2.46, 2.46, 14.45], [4.92, 4.92, 14.77], [2.46, 2.46, 17.01], [4.92, 2.46, 17.01], [2.46, 4.92, 17.01], [0.0, 0.0, 19.25], [2.46, 2.46, 19.57], [4.92, 4.92, 22.32], [2.46, 2.46, 22.64], [4.92, 14.74, 24.72], [2.46, 0.02, 25.16], [0.01, 2.41, 25.09], [2.47, 2.68, 27.18], [4.91, 13.69, 28.41], [4.92, 9.84, 6.59], [2.46, 7.38, 7.01], [0.0, 9.84, 9.11], [2.46, 9.84, 9.15], [0.0, 7.38, 9.15], [2.46, 7.38, 11.38], [4.92, 9.84, 11.7], [2.46, 7.38, 14.45], [4.92, 9.84, 14.77], [2.46, 7.38, 17.01], [4.92, 7.38, 17.01], [2.46, 9.84, 17.01], [0.0, 4.92, 19.25], [2.46, 7.38, 19.57], [4.92, 9.84, 22.32], [2.46, 7.38, 22.64], [4.92, 4.94, 24.86], [2.46, 4.91, 24.91], [0.01, 7.37, 24.91], [2.47, 7.68, 27.11], [0.0, 5.0, 27.54], [4.92, 14.76, 6.59], [2.46, 12.3, 7.01], [0.0, 14.76, 9.11], [2.46, 14.76, 9.15], [0.0, 12.3, 9.15], [2.46, 12.31, 11.38], [4.92, 14.77, 11.7], [2.46, 12.31, 14.45], [4.92, 14.77, 14.77], [2.46, 12.31, 17.01], [4.92, 12.31, 17.01], [2.46, 14.77, 17.01], [0.0, 9.84, 19.25], [2.46, 12.31, 19.57], [4.92, 14.77, 22.32], [2.46, 12.31, 22.64], [4.92, 9.83, 24.8], [2.46, 9.84, 24.78], [0.0, 12.33, 24.83], [2.46, 12.11, 26.94], [0.0, 9.88, 27.33], [2.48, 4.19, 51.01], [0.02, 5.68, 50.3], [0.02, 1.23, 50.3], [2.48, 6.52, 48.78], [2.48, 2.13, 48.69], [0.02, 4.0, 47.88], [0.02, 0.32, 46.64], [2.48, 5.78, 45.9], [2.48, 2.75, 45.71], [0.02, 5.11, 44.31], [0.02, 2.09, 44.12], [2.48, 7.52, 43.38], [2.48, 3.83, 42.14], [0.02, 5.78, 41.39], [0.02, 1.42, 41.21], [2.48, 6.45, 39.8], [2.48, 2.09, 39.61], [0.02, 4.03, 38.87], [0.02, 0.34, 37.62], [2.48, 5.78, 36.89], [2.48, 2.75, 36.7], [0.02, 5.11, 35.29], [0.02, 2.09, 35.1], [2.48, 7.59, 34.35], [2.48, 3.87, 33.18], [0.01, 5.89, 32.47], [0.02, 1.39, 32.08], [2.47, 6.61, 30.91], [2.48, 2.4, 30.62], [0.01, 4.04, 30.08], [2.48, 11.57, 51.01], [0.02, 13.06, 50.3], [0.02, 8.61, 50.3], [2.48, 13.91, 48.78], [2.48, 9.51, 48.69], [0.02, 11.38, 47.88], [0.02, 7.7, 46.64], [2.48, 13.16, 45.9], [2.48, 10.14, 45.71], [0.02, 12.49, 44.31], [0.02, 9.47, 44.12], [2.48, 0.14, 43.38], [2.48, 11.21, 42.14], [0.02, 13.16, 41.39], [0.02, 8.8, 41.21], [2.48, 13.83, 39.8], [2.48, 9.47, 39.61], [0.02, 11.42, 38.87], [0.02, 7.73, 37.62], [2.48, 13.16, 36.89], [2.48, 10.14, 36.7], [0.02, 12.49, 35.29], [0.02, 9.47, 35.1], [2.49, 0.11, 34.24], [2.48, 11.4, 32.92], [0.01, 13.23, 32.41], [0.01, 8.88, 32.17], [2.5, 14.16, 30.25], [2.47, 9.55, 30.58], [0.01, 11.22, 29.81]], "relaxed_positions_A": [[4.92, 4.92, 6.59], [2.46, 2.46, 7.01], [0.0, 4.92, 9.11], [2.46, 4.92, 9.15], [0.0, 2.46, 9.15], [2.46, 2.46, 11.38], [4.92, 4.92, 11.7], [2.46, 2.46, 14.45], [4.92, 4.92, 14.77], [2.46, 2.46, 17.01], [4.92, 2.46, 17.01], [2.46, 4.92, 17.01], [0.0, 0.0, 19.25], [2.46, 2.46, 19.57], [4.92, 4.92, 22.32], [2.46, 2.46, 22.64], [4.92, 14.75, 24.72], [2.46, 0.03, 25.17], [0.0, 2.42, 25.08], [2.47, 2.68, 27.16], [4.92, 13.69, 28.42], [4.92, 9.84, 6.59], [2.46, 7.38, 7.01], [0.0, 9.84, 9.11], [2.46, 9.84, 9.15], [0.0, 7.38, 9.15], [2.46, 7.38, 11.38], [4.92, 9.84, 11.7], [2.46, 7.38, 14.45], [4.92, 9.84, 14.77], [2.46, 7.38, 17.01], [4.92, 7.38, 17.01], [2.46, 9.84, 17.01], [0.0, 4.92, 19.25], [2.46, 7.38, 19.57], [4.92, 9.84, 22.32], [2.46, 7.38, 22.64], [4.92, 4.95, 24.87], [2.46, 4.93, 24.9], [-0.0, 7.38, 24.89], [2.46, 7.69, 27.11], [0.0, 5.01, 27.52], [4.92, 14.76, 6.59], [2.46, 12.3, 7.01], [0.0, 14.76, 9.11], [2.46, 14.76, 9.15], [0.0, 12.3, 9.15], [2.46, 12.31, 11.38], [4.92, 14.77, 11.7], [2.46, 12.31, 14.45], [4.92, 14.77, 14.77], [2.46, 12.31, 17.01], [4.92, 12.31, 17.01], [2.46, 14.77, 17.01], [0.0, 9.84, 19.25], [2.46, 12.31, 19.57], [4.92, 14.77, 22.32], [2.46, 12.31, 22.64], [4.92, 9.84, 24.82], [2.46, 9.84, 24.77], [-0.0, 12.34, 24.82], [2.46, 12.12, 26.93], [0.0, 9.88, 27.33], [2.48, 4.17, 51.04], [0.01, 5.66, 50.32], [0.01, 1.22, 50.32], [2.48, 6.51, 48.8], [2.47, 2.12, 48.71], [0.02, 3.98, 47.9], [0.02, 0.3, 46.67], [2.48, 5.76, 45.93], [2.48, 2.74, 45.74], [0.02, 5.09, 44.33], [0.01, 2.07, 44.14], [2.47, 7.51, 43.4], [2.48, 3.82, 42.16], [0.02, 5.76, 41.42], [0.02, 1.4, 41.23], [2.48, 6.44, 39.82], [2.48, 2.07, 39.63], [0.02, 4.02, 38.89], [0.02, 0.33, 37.65], [2.48, 5.76, 36.91], [2.48, 2.74, 36.72], [0.02, 5.09, 35.31], [0.01, 2.07, 35.12], [2.48, 7.57, 34.36], [2.48, 3.87, 33.19], [0.01, 5.87, 32.49], [0.02, 1.4, 32.08], [2.47, 6.59, 30.9], [2.48, 2.42, 30.61], [0.01, 4.03, 30.07], [2.48, 11.56, 51.04], [0.01, 13.05, 50.32], [0.01, 8.6, 50.32], [2.48, 13.89, 48.8], [2.47, 9.5, 48.71], [0.02, 11.37, 47.9], [0.02, 7.68, 46.67], [2.48, 13.15, 45.93], [2.48, 10.12, 45.74], [0.02, 12.47, 44.33], [0.01, 9.45, 44.14], [2.47, 0.12, 43.4], [2.48, 11.2, 42.16], [0.02, 13.15, 41.42], [0.02, 8.79, 41.23], [2.48, 13.82, 39.82], [2.48, 9.46, 39.63], [0.02, 11.4, 38.89], [0.02, 7.71, 37.65], [2.48, 13.15, 36.91], [2.48, 10.12, 36.72], [0.02, 12.47, 35.31], [0.01, 9.45, 35.12], [2.48, 0.09, 34.25], [2.47, 11.39, 32.93], [0.01, 13.23, 32.43], [0.01, 8.87, 32.18], [2.49, 14.18, 30.23], [2.47, 9.54, 30.59], [0.01, 11.21, 29.8]], "largest_force_eV_per_A": 0.022}, "notes_on_the_results": {"warnings": ["The slab of Ba₂HfS₄ carries a field, by which its levels are put 0.32 eV lower at the interface than in its middle. The values are less sure for that.", "In r²SCAN's narrower gaps the two crystals' bands overlap, so charge that passes between them may make the offsets too small.", "The joined cell has rearranged, moving an atom of S in Ba₂HfS₄ by 1.5 Å, and another search could end elsewhere.", "The crystals have begun to react or mix, and the values include that. These atoms have lost at least half of their shortest bonds to their own crystal, and are bonded to the other: 1 S of Ba₂HfS₄ (from Hf to Ca)."]}, "run_times": ["structure search with the learned potential PET-MAD and D3 (123 atoms): 102 s on 16 vCPUs (Intel Xeon).", "r²SCAN+rVV10 potentials and edges of a bulk crystal in our DFT code, 2 runs (7 to 12 atoms): 6 to 10 s each on 16 vCPUs (AMD EPYC).", "HSE06 band edges of a bulk crystal in our DFT code, 2 runs (7 to 12 atoms): 9 to 10 s each on 16 vCPUs (AMD EPYC).", "r²SCAN+rVV10 relaxation of a slab in our DFT code, 3 runs (60 to 123 atoms): 102 to 924 s each on 16 vCPUs (Intel Xeon).", "r²SCAN+rVV10 single point of a slab in our DFT code, 3 runs (60 to 123 atoms): 33 to 240 s each on 16 vCPUs (AMD EPYC, Intel Xeon)."]}